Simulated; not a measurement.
{"material": "C2/c MgGeO₃(010) on Cmcm InVO₄(001)", "family": "junctions of semiconductors and insulators", "design": {"substrate": "InVO4", "film": "MgGeO3", "fit": 1}, "method": "One abrupt interface between two stoichiometric slabs in vacuum, at 0 K, with the film strained to the substrate. Indices are on the axes of each space group's standard setting. Each crystal was relaxed beforehand in r²SCAN+rVV10 in VASP. The learned potential PET-MAD ranked its faces and endings, and with D3 chose the arrangement, and but for magnetic metals and some other magnets set the film's thinning and inner displacements and each slab's far face, which DFT holds as they are. r²SCAN+rVV10 in our DFT code (PAW, 480 eV, dipole correction) relaxed up to 6 Å on each side of the interface, and the same atoms of each slab alone, for up to three pairs of endings. The values are those of the pair with the highest work of separation less the cost of its two cuts, which is the potential's less what the bare slabs gain in DFT. Band edges are those of the unstrained bulk crystals in HSE06, plus any spin–orbit shift from r²SCAN in VASP, lined up by the atoms' potentials in each slab's middle, and followed to the interface along any field there.", "check_against_measurements": {"summary": "The valence offsets were compared with published measurements on 103 pairs, whatever face was measured, and the conduction offsets on 40, many of them derived from measured gaps. They were 0.91 and 0.93 eV off (root mean square). Half of the valence offsets were within 0.38 eV, but 19 missed by over 1 eV, and the worst by 3.9 eV. Sorted afterwards, those with a face that is said to be made neutral by a partly filled plane, or with a warning of a field, did no better than predicting no change, and those with a gap of over 6 eV were about 1.2 eV off. The work and the dipole are unchecked. About a fifth of the library was added after this comparison: most of its magnets, ordered alloys and semimetals, every crystal of over 24 atoms, and those with Pr, Nd or a noble gas.", "properties": {"valence offset": {"bar": "missed, with a mean error in a change of 0.92 eV, against a bar of 0.35 and 1.76 for predicting no change", "least_change_taken_as_resolved": "0.95 eV"}, "conduction offset": {"bar": "missed, with a mean error in a change of 0.70 eV, against a bar of 0.35 and 1.42 for predicting no change", "least_change_taken_as_resolved": "0.95 eV"}}}, "warnings": ["Nothing tests how far the two crystals would react in time, or whether this interface could be grown. Other faces, endings or oxygen contents can give very different values."], "caution": "Some of these results are doubtful; see the notes after them.", "substrate": {"formula": "InVO4", "space_group": "Cmcm", "lattice_lengths_A": [5.751, 8.446, 6.621], "face": "(001)", "cells_in_the_ending": 2, "outer_planes_before_relaxing": "InO₂, V₂O₄ at 1.7 Å", "on_the_relaxed_bare_face": "each element's outermost atom lies at a depth of 0.0 Å for O, 0.4 Å for In and 1.6 Å for V", "hse06_gap_eV": 4.65, "r2scan_rvv10_gap_without_spin_orbit_coupling_eV": 3.53, "spin_orbit_coupling_included": true, "bare_ionisation_energy_eV": 7.87, "bare_electron_affinity_eV": 3.23}, "film": {"formula": "MgGeO3", "space_group": "C2/c", "lattice_lengths_A": [9.559, 8.865, 5.145], "face": "(010)", "cells_in_the_ending": 1, "outer_planes_before_relaxing": "MgO₂, MgGe₂O₄ at 1.4 Å, MgGe₂O₄ at 2.9 Å (the cut goes through a plane of Mg₂O₄, and leaves it partly filled, with MgO₂)", "on_the_relaxed_bare_face": "each element's outermost atom lies at a depth of 0.0 Å for O, 0.3 Å for Mg and 1.2 Å for Ge", "note": "The lattice lengths are the unstrained crystal's, and the bare levels the strained film's.", "hse06_gap_eV": 4.59, "r2scan_rvv10_gap_without_spin_orbit_coupling_eV": 3.4, "spin_orbit_coupling_included": true, "bare_ionisation_energy_eV": 7.82, "bare_electron_affinity_eV": 3.24}, "fit": "1 cell of MgGeO₃(010) on 2 of InVO₄(001), with [001] along [110], in 48.6 Å² and 172 atoms; the film is strained by +2.4% and −1.9% in the plane and −0.7% along its normal", "values": {"valence_offset_eV": 0.93, "conduction_offset_eV": 0.87, "work_of_separation_J_per_m2": 1.71, "shortest_distance_across_A": 1.89, "interface_dipole_eV": 0.88, "alignment": "staggered (type II), with the lower conduction edge in InVO₄ and the higher valence edge in MgGeO₃"}, "standard_errors": {}, "definitions": {"valence_offset_eV": "The film's valence edge less the substrate's.", "conduction_offset_eV": "The film's conduction edge less the substrate's.", "work_of_separation_J_per_m2": "The energy to part the interface into two relaxed slabs, with the film still strained.", "shortest_distance_across_A": "The shortest distance between an atom of the substrate and one of the film.", "interface_dipole_eV": "How far joining raises the film's levels against the substrate's, from where a common vacuum level puts them."}, "search": ["the learned potential PET-MAD, with D3's dispersion, relaxed 32 placings, and has a work of separation of 1.69 J/m² for this one", "InVO₄(001) is made neutral by a partly filled outer plane, and ends, before relaxing and in 2 cells of its face, in InO₂, V₂O₄ at 1.7 Å", "MgGeO₃ ends, before relaxing and in one cell of its face, in MgO₂, MgGe₂O₄ at 1.4 Å, MgGe₂O₄ at 2.9 Å (the cut goes through a plane of Mg₂O₄, and leaves it partly filled, with MgO₂)"], "other_endings": [], "bonding": "shortest distance across 1.89 Å (Ge–O, the film's atom first); contacts within 1.17 times their covalent radii and 0.7 Å of both atoms' shortest: Ge–O 2.1 per nm² at 1.89 Å, O–In 6.2 per nm² at 2.09–2.19 Å, Mg–O 8.2 per nm² at 2.12–2.33 Å", "structure": {"cell_A": [[-1.872, 4.754, 0.0], [-8.346, -4.754, 0.0], [0.0, 0.0, 56.0]], "symbols": "In O O V O O V O O O O In In O O V O O V O O O O In In O O V O O V O O O O In In O O V O O V O O O O In In O O V O O V O O O O In In O O V O O V O O O O In O O Mg Ge Ge Mg O O O O O O O O Mg Ge Ge Mg O O O O Mg Ge Ge Mg O O O O O O O O Mg Ge Ge Mg O O O O Mg Ge Ge Mg O O O O O O O O Mg Ge Ge Mg O O O O Mg Ge Ge Mg O O O O O O O O Mg Ge Ge Mg O O O O Mg Ge Ge Mg O O O O O O O O Mg Ge Ge Mg O O", "substrate_atoms": 72, "positions_from_the_learned_potential_A": [[-8.17, -4.29, 7.44], [-1.65, 1.27, 7.18], [-8.13, 0.96, 7.0], [-2.45, 1.82, 8.65], [-4.03, 1.29, 8.75], [-2.26, 3.63, 8.67], [-5.92, -3.01, 8.6], [-7.53, -3.29, 9.25], [-5.58, -1.38, 8.64], [-1.74, 1.19, 10.0], [-6.76, 0.97, 9.64], [-0.04, 0.01, 10.54], [-5.03, -0.01, 10.2], [-3.34, -1.17, 10.68], [-8.5, -1.14, 10.75], [-4.48, 3.01, 12.06], [-2.83, 3.67, 12.09], [-4.54, 1.26, 12.0], [-7.67, -1.69, 12.07], [-6.04, -1.01, 12.0], [-7.73, -3.47, 12.13], [-3.36, -1.19, 13.43], [-8.47, -1.19, 13.43], [0.0, 0.0, 13.72], [-5.11, 0.0, 13.72], [-1.75, 1.19, 14.0], [-6.86, 1.19, 14.0], [-2.53, 1.72, 15.37], [-4.17, 1.05, 15.37], [-2.51, 3.49, 15.37], [-5.77, -3.03, 15.37], [-7.41, -3.7, 15.37], [-5.75, -1.26, 15.37], [-1.75, 1.19, 16.74], [-6.86, 1.19, 16.74], [0.0, 0.0, 17.03], [-5.11, 0.0, 17.03], [-3.36, -1.19, 17.31], [-8.47, -1.19, 17.31], [-4.45, 3.03, 18.68], [-2.81, 3.7, 18.68], [-4.47, 1.26, 18.68], [-7.69, -1.72, 18.68], [-6.05, -1.05, 18.68], [-7.71, -3.49, 18.68], [-3.36, -1.19, 20.05], [-8.47, -1.19, 20.05], [0.0, 0.0, 20.34], [-5.11, 0.0, 20.34], [-1.75, 1.19, 20.62], [-6.86, 1.19, 20.62], [-2.52, 1.73, 21.99], [-4.15, 1.04, 21.98], [-2.49, 3.5, 22.01], [-5.76, -3.05, 21.99], [-7.39, -3.73, 22.02], [-5.73, -1.27, 21.99], [-1.73, 1.2, 23.35], [-6.83, 1.18, 23.35], [-0.02, 0.01, 23.7], [-5.1, -0.02, 23.61], [-3.32, -1.14, 24.03], [-8.51, -1.2, 24.03], [-4.38, 3.04, 25.34], [-2.8, 3.74, 25.38], [-4.39, 1.27, 25.2], [-7.67, -1.74, 25.34], [-6.05, -1.08, 25.26], [-7.67, -3.46, 25.33], [-3.39, -1.39, 26.78], [-8.42, -1.15, 26.83], [-4.94, 0.08, 26.86], [-7.32, -3.03, 48.99], [-2.42, 3.6, 49.0], [-9.04, -2.09, 48.65], [-8.19, 1.12, 47.77], [-1.54, -0.55, 47.77], [-4.87, 0.29, 47.48], [-6.48, 1.43, 47.65], [-3.25, -0.85, 47.65], [-8.17, -0.68, 47.49], [-1.57, 1.26, 47.49], [-2.53, 3.66, 46.24], [-7.21, -3.09, 46.24], [-4.11, 1.45, 46.06], [-5.62, -0.87, 46.06], [-3.93, -2.09, 46.09], [-2.42, 1.89, 46.02], [-7.32, -1.31, 46.02], [-8.11, -4.47, 44.88], [-1.42, 1.45, 44.71], [-8.32, -0.88, 44.71], [-3.21, -0.88, 44.61], [-6.52, 1.44, 44.61], [-4.87, 0.28, 44.42], [-4.06, 3.46, 43.31], [-5.67, -2.89, 43.31], [-9.04, -2.09, 43.26], [-2.38, 3.89, 43.25], [-7.36, -3.32, 43.25], [-4.0, 1.67, 43.07], [-5.73, -1.1, 43.08], [-6.67, 1.27, 41.84], [-3.07, -0.7, 41.84], [-8.29, -0.94, 41.66], [-1.44, 1.51, 41.66], [-8.1, -4.47, 41.65], [-6.61, -0.51, 41.61], [-3.13, 1.08, 41.6], [-3.93, -2.09, 40.45], [-5.61, -0.95, 40.28], [-4.12, 1.52, 40.28], [-7.36, -3.24, 40.23], [-2.38, 3.8, 40.23], [-9.04, -2.09, 40.06], [-8.24, 1.08, 38.9], [-1.5, -0.51, 38.9], [-4.87, 0.29, 38.86], [-6.55, 1.51, 38.85], [-3.19, -0.94, 38.85], [-8.18, -0.7, 38.67], [-1.56, 1.28, 38.67], [-2.49, 3.65, 37.43], [-7.24, -3.08, 37.44], [-4.12, 1.44, 37.25], [-5.61, -0.87, 37.26], [-3.93, -2.09, 37.25], [-2.43, 1.86, 37.2], [-7.3, -1.29, 37.2], [-8.1, -4.47, 36.05], [-1.44, 1.43, 35.88], [-8.3, -0.86, 35.88], [-3.19, -0.86, 35.82], [-6.55, 1.43, 35.82], [-4.87, 0.29, 35.66], [-4.06, 3.46, 34.5], [-5.67, -2.89, 34.5], [-9.04, -2.09, 34.46], [-2.38, 3.89, 34.45], [-7.36, -3.32, 34.45], [-4.0, 1.67, 34.27], [-5.73, -1.1, 34.27], [-6.67, 1.27, 33.03], [-3.07, -0.7, 33.03], [-8.29, -0.94, 32.85], [-1.44, 1.51, 32.86], [-8.1, -4.47, 32.85], [-6.61, -0.51, 32.8], [-3.13, 1.08, 32.8], [-3.94, -2.14, 31.67], [-5.59, -0.99, 31.53], [-4.15, 1.46, 31.5], [-7.43, -3.24, 31.35], [-2.36, 3.82, 31.37], [-9.04, -2.07, 31.19], [-6.45, -3.56, 29.97], [-1.51, -0.51, 30.07], [-4.85, 0.18, 30.12], [-6.59, 1.43, 30.2], [-3.16, -1.05, 30.03], [-8.31, -0.6, 29.67], [-1.62, 1.28, 29.87], [-2.57, 3.64, 28.55], [-7.36, -2.9, 28.56], [-4.15, 1.31, 28.48], [-5.48, -1.13, 28.62], [-5.89, 2.35, 28.55], [-2.46, 1.85, 28.38], [-7.25, -1.01, 28.29], [-8.36, -4.52, 27.02], [-1.71, 1.22, 27.03], [-6.81, 0.69, 27.57]], "relaxed_positions_A": [[-8.17, -4.29, 7.44], [-1.65, 1.27, 7.18], [-8.13, 0.96, 7.0], [-2.45, 1.82, 8.65], [-4.03, 1.29, 8.75], [-2.26, 3.63, 8.67], [-5.92, -3.01, 8.6], [-7.53, -3.29, 9.25], [-5.58, -1.38, 8.64], [-1.74, 1.19, 10.0], [-6.76, 0.97, 9.64], [-0.04, 0.01, 10.54], [-5.03, -0.01, 10.2], [-3.34, -1.17, 10.68], [-8.5, -1.14, 10.75], [-4.48, 3.01, 12.06], [-2.83, 3.67, 12.09], [-4.54, 1.26, 12.0], [-7.67, -1.69, 12.07], [-6.04, -1.01, 12.0], [-7.73, -3.47, 12.13], [-3.36, -1.19, 13.43], [-8.47, -1.19, 13.43], [0.0, 0.0, 13.72], [-5.11, 0.0, 13.72], [-1.75, 1.19, 14.0], [-6.86, 1.19, 14.0], [-2.53, 1.72, 15.37], [-4.17, 1.05, 15.37], [-2.51, 3.49, 15.37], [-5.77, -3.03, 15.37], [-7.41, -3.7, 15.37], [-5.75, -1.26, 15.37], [-1.75, 1.19, 16.74], [-6.86, 1.19, 16.74], [0.0, 0.0, 17.03], [-5.11, 0.0, 17.03], [-3.36, -1.19, 17.31], [-8.47, -1.19, 17.31], [-4.45, 3.03, 18.68], [-2.81, 3.7, 18.68], [-4.47, 1.26, 18.68], [-7.69, -1.72, 18.68], [-6.05, -1.05, 18.68], [-7.71, -3.49, 18.68], [-3.36, -1.19, 20.05], [-8.47, -1.19, 20.05], [0.0, 0.0, 20.34], [-5.11, 0.0, 20.34], [-1.75, 1.19, 20.62], [-6.86, 1.19, 20.62], [-2.53, 1.73, 21.98], [-4.17, 1.05, 21.97], [-2.5, 3.5, 22.0], [-5.77, -3.05, 21.99], [-7.4, -3.72, 22.01], [-5.75, -1.27, 21.98], [-1.75, 1.2, 23.34], [-6.84, 1.19, 23.34], [-0.03, 0.01, 23.7], [-5.1, -0.02, 23.6], [-3.32, -1.15, 23.98], [-8.5, -1.2, 23.98], [-4.38, 3.03, 25.31], [-2.8, 3.74, 25.35], [-4.37, 1.27, 25.17], [-7.67, -1.73, 25.3], [-6.05, -1.1, 25.23], [-7.67, -3.46, 25.3], [-3.39, -1.39, 26.74], [-8.41, -1.16, 26.78], [-4.93, 0.08, 26.84], [-7.32, -3.04, 48.97], [-2.42, 3.59, 48.97], [-9.05, -2.1, 48.63], [-8.2, 1.11, 47.74], [-1.55, -0.55, 47.74], [-4.87, 0.28, 47.46], [-6.49, 1.42, 47.62], [-3.26, -0.86, 47.62], [-8.17, -0.69, 47.47], [-1.57, 1.25, 47.47], [-2.53, 3.66, 46.22], [-7.21, -3.1, 46.22], [-4.12, 1.44, 46.03], [-5.63, -0.88, 46.04], [-3.94, -2.1, 46.07], [-2.43, 1.88, 45.99], [-7.32, -1.32, 45.99], [-8.11, -4.48, 44.86], [-1.43, 1.44, 44.68], [-8.32, -0.88, 44.69], [-3.22, -0.88, 44.58], [-6.53, 1.44, 44.58], [-4.87, 0.28, 44.4], [-4.07, 3.45, 43.28], [-5.68, -2.9, 43.28], [-9.05, -2.1, 43.24], [-2.38, 3.88, 43.23], [-7.36, -3.32, 43.23], [-4.01, 1.67, 43.05], [-5.73, -1.11, 43.05], [-6.67, 1.27, 41.81], [-3.08, -0.71, 41.81], [-8.3, -0.95, 41.63], [-1.44, 1.5, 41.63], [-8.11, -4.48, 41.63], [-6.61, -0.52, 41.58], [-3.13, 1.08, 41.58], [-3.94, -2.1, 40.42], [-5.62, -0.96, 40.26], [-4.13, 1.51, 40.26], [-7.36, -3.24, 40.2], [-2.38, 3.8, 40.2], [-9.05, -2.1, 40.04], [-8.24, 1.08, 38.88], [-1.5, -0.52, 38.88], [-4.87, 0.28, 38.83], [-6.55, 1.5, 38.83], [-3.19, -0.95, 38.83], [-8.18, -0.71, 38.65], [-1.56, 1.27, 38.65], [-2.5, 3.64, 37.41], [-7.25, -3.09, 37.41], [-4.13, 1.43, 37.23], [-5.62, -0.87, 37.23], [-3.94, -2.1, 37.23], [-2.44, 1.86, 37.18], [-7.31, -1.3, 37.18], [-8.11, -4.48, 36.02], [-1.44, 1.42, 35.86], [-8.3, -0.87, 35.86], [-3.19, -0.87, 35.8], [-6.55, 1.42, 35.8], [-4.87, 0.28, 35.64], [-4.07, 3.45, 34.48], [-5.68, -2.9, 34.48], [-9.05, -2.1, 34.43], [-2.38, 3.88, 34.43], [-7.36, -3.32, 34.43], [-4.01, 1.67, 34.25], [-5.73, -1.11, 34.25], [-6.67, 1.27, 33.01], [-3.08, -0.71, 33.01], [-8.3, -0.95, 32.83], [-1.44, 1.5, 32.83], [-8.11, -4.48, 32.83], [-6.61, -0.52, 32.78], [-3.13, 1.08, 32.78], [-3.94, -2.15, 31.65], [-5.6, -1.0, 31.5], [-4.15, 1.46, 31.46], [-7.44, -3.25, 31.32], [-2.36, 3.81, 31.34], [-9.05, -2.08, 31.19], [-6.46, -3.57, 29.95], [-1.51, -0.52, 30.04], [-4.85, 0.17, 30.1], [-6.59, 1.42, 30.16], [-3.17, -1.05, 30.0], [-8.31, -0.61, 29.63], [-1.62, 1.28, 29.84], [-2.57, 3.64, 28.52], [-7.35, -2.91, 28.51], [-4.15, 1.31, 28.45], [-5.48, -1.13, 28.58], [-5.89, 2.35, 28.53], [-2.46, 1.85, 28.35], [-7.24, -1.01, 28.26], [-8.34, -4.47, 27.04], [-1.7, 1.23, 26.99], [-6.81, 0.69, 27.54]], "largest_force_eV_per_A": 0.036}, "notes_on_the_results": {"warnings": ["InVO₄'s bare levels, and so the dipole, are those of its partly filled plane, and may be far from a real surface's. So may the line-up, where the crystals hardly bond.", "MgGeO₃'s bare levels, and so the dipole, are those of its partly filled plane, and may be far from a real surface's. So may the line-up, where the crystals hardly bond.", "The joined cell has rearranged, moving an atom of O in MgGeO₃ by 2.2 Å, and another search could end elsewhere.", "Alone, the slab of InVO₄ has rearranged, moving an atom of O by 1.3 Å. Its bare levels are that slab's, and the work is measured against it."]}, "run_times": ["structure search with the learned potential PET-MAD and D3 (172 atoms): 542 s on 16 vCPUs (AMD EPYC).", "r²SCAN+rVV10 potentials and edges of a bulk crystal in our DFT code, 2 runs (12 to 20 atoms): 7 to 9 s each on 16 vCPUs (AMD EPYC).", "HSE06 band edges of a bulk crystal in our DFT code, 2 runs (12 to 20 atoms): 10 to 11 s each on 16 vCPUs (AMD EPYC, Intel Xeon).", "r²SCAN+rVV10 relaxation of a slab in our DFT code, 3 runs (72 to 172 atoms): 75 to 656 s each on 16 vCPUs (Intel Xeon).", "r²SCAN+rVV10 single point of a slab in our DFT code, 3 runs (72 to 172 atoms): 39 to 127 s each on 16 vCPUs (Intel Xeon)."]}